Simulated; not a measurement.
{"series": "Clusters of 3 atoms on α-cristobalite SiO₂(101) with 4.9 NH₂ per nm²", "what_changes": "the metal", "about": "These values are gathered from the members' own records, and the series may have further members that aren't given here. A pair of members is compared in the methods that have both. The methods disagree on it if two put it in opposite orders, each by more than any stated margin, and it's otherwise too close to tell if one is within that margin. Signs are counted likewise. A percentage is null where the mean size is within the margin. Agreement between methods doesn't show that they're right.", "quantities": [{"quantity": "heaped less flat, for the whole cluster (positive if flat is lower), in eV", "methods_and_checks": ["Slab DFT in our DFT code, on the lowest flat and heaped clusters that a search with learned potentials and DFT found. Each semilocal method relaxed those, and any hybrid's or VASP's values are single points. A positive binding is a gain. One that breaks or much stretches a bond of the slab counts as reacted, and is used only where no other was found, or where most clusters react. A cluster is heaped if an atom sits on top of others, or stands over 1.2 Å above one and clearly further from the slab, so an upright one counts. Any other is called flat, and can be tilted, puckered or even three-dimensional. Either may be a saddle. This method missed our own marks against measurements. In r²SCAN+rVV10, dimers' binding on metals had a median error of 47% (0.09 eV; always guessing the measured median gives 34%), too strong in 6 of 14, with the right sign in 10 of 11 changes over 0.1 eV. Lone atoms' binding, nearly all on metals, had a median error of 26% (0.53 eV; always guessing the measured median gives 15%), too strong in 21 of 26, with the right sign in 48 of 62 changes over 0.1 eV. Whether the flat cluster of six is the lower gave the observed wetting in 50 of 59 pairs, and wrongly said 'wets' in 9 and 'does not wet' in 0, while guessing that metals alone are wetted gets 50. No nitride, silica or passivated face was among these. The search can miss a form's lowest cluster, and the slab, its mesh or a sheet's cell can be too small. A search of twice the effort from another seed, on 25 random pairs whose surface mostly stays intact, ended over 0.1 eV lower for 8 of 129 structures and as much higher for 1 (by at most 1.2 eV, or 11% of that one's binding against free atoms). It found 6 forms that the first hadn't, and missed 3. With a denser mesh (and a metal one layer thicker) or a wider sheet, the binding per atom of 12 clusters of four against free atoms moved by at most 0.09 eV (2%). Heaped less flat moved by at most 0.11 eV (10% of its mean size), but for one case whose new search missed the lowest heap, by 2.0 eV."], "members": [{"member": "Co", "note": "Its flat form's atoms differ in height by 1.2 Å, so that form isn't a level layer. Its own record lists doubts.", "r²SCAN+rVV10": 0.13, "PBEsol": -0.14, "rev-vdW-DF2": 0.11}, {"member": "Cu", "note": "Its flat form's atoms differ in height by 1.2 Å, so that form isn't a level layer. Its own record lists doubts.", "r²SCAN+rVV10": -0.08, "PBEsol": -0.11, "rev-vdW-DF2": -0.08}, {"member": "Ir", "note": "Its own record lists doubts.", "r²SCAN+rVV10": 0.42}, {"member": "Mo", "note": "A reacted structure lies 1.4 eV lower in r²SCAN+rVV10. Its own record lists doubts.", "r²SCAN+rVV10": -0.31, "PBEsol": -0.46, "rev-vdW-DF2": -0.35}, {"member": "Rh", "note": "A reacted structure lies 0.6 eV lower in r²SCAN+rVV10. Its own record lists doubts.", "r²SCAN+rVV10": -0.23, "PBEsol": -0.48, "rev-vdW-DF2": -0.3}, {"member": "Ru", "note": "A reacted structure lies 1.1 eV lower in r²SCAN+rVV10. Its own record lists doubts.", "r²SCAN+rVV10": -0.03, "PBEsol": 0.91}, {"member": "W", "note": "A reacted structure lies 0.5 eV lower in r²SCAN+rVV10. Its own record lists doubts.", "r²SCAN+rVV10": -0.34, "PBEsol": -0.76, "rev-vdW-DF2": -0.73}], "agreement": {"margin": 0.05, "all methods": {"on_each_member's_sign": {"agree": 4, "disagree": 1, "too_close_to_tell": 1}, "on_each_pair's_order": {"agree": 10, "disagree": 1, "too_close_to_tell": 4}}, "PBEsol against r²SCAN+rVV10": {"on_each_member's_sign": {"agree": 4, "disagree": 1, "too_close_to_tell": 1}, "on_each_pair's_order": {"agree": 10, "disagree": 1, "too_close_to_tell": 4}, "mean_difference": -0.03, "mean_absolute_difference_as_percent_of_the_mean_size": 183.9, "mean_absolute_difference_in_changes_between_members_as_percent_of_their_mean_size": 228.1}, "rev-vdW-DF2 against r²SCAN+rVV10": {"on_each_member's_sign": {"agree": 5, "disagree": 0}, "on_each_pair's_order": {"agree": 8, "disagree": 0, "too_close_to_tell": 2}, "mean_difference": -0.104, "mean_absolute_difference_as_percent_of_the_mean_size": 47.7, "mean_absolute_difference_in_changes_between_members_as_percent_of_their_mean_size": 70.9}}}, {"quantity": "binding per atom, against lone adatoms, in eV", "methods_and_checks": ["Slab DFT in our DFT code, on the lowest flat and heaped clusters that a search with learned potentials and DFT found. Each semilocal method relaxed those, and any hybrid's or VASP's values are single points. A positive binding is a gain. One that breaks or much stretches a bond of the slab counts as reacted, and is used only where no other was found, or where most clusters react. A cluster is heaped if an atom sits on top of others, or stands over 1.2 Å above one and clearly further from the slab, so an upright one counts. Any other is called flat, and can be tilted, puckered or even three-dimensional. Either may be a saddle. This method missed our own marks against measurements. In r²SCAN+rVV10, dimers' binding on metals had a median error of 47% (0.09 eV; always guessing the measured median gives 34%), too strong in 6 of 14, with the right sign in 10 of 11 changes over 0.1 eV. Lone atoms' binding, nearly all on metals, had a median error of 26% (0.53 eV; always guessing the measured median gives 15%), too strong in 21 of 26, with the right sign in 48 of 62 changes over 0.1 eV. Whether the flat cluster of six is the lower gave the observed wetting in 50 of 59 pairs, and wrongly said 'wets' in 9 and 'does not wet' in 0, while guessing that metals alone are wetted gets 50. No nitride, silica or passivated face was among these. The search can miss a form's lowest cluster, and the slab, its mesh or a sheet's cell can be too small. A search of twice the effort from another seed, on 25 random pairs whose surface mostly stays intact, ended over 0.1 eV lower for 8 of 129 structures and as much higher for 1 (by at most 1.2 eV, or 11% of that one's binding against free atoms). It found 6 forms that the first hadn't, and missed 3. With a denser mesh (and a metal one layer thicker) or a wider sheet, the binding per atom of 12 clusters of four against free atoms moved by at most 0.09 eV (2%). Heaped less flat moved by at most 0.11 eV (10% of its mean size), but for one case whose new search missed the lowest heap, by 2.0 eV."], "members": [{"member": "Co", "note": "Its flat form's atoms differ in height by 1.2 Å, so that form isn't a level layer. Its own record lists doubts.", "r²SCAN+rVV10": 0.61, "PBEsol": 0.54, "rev-vdW-DF2": 0.6}, {"member": "Cu", "note": "Its flat form's atoms differ in height by 1.2 Å, so that form isn't a level layer. Its own record lists doubts.", "r²SCAN+rVV10": 1.08, "PBEsol": 1.05, "rev-vdW-DF2": 1.08}, {"member": "Ir", "note": "Its own record lists doubts.", "r²SCAN+rVV10": 0.9}, {"member": "Mo", "note": "A reacted structure lies 1.4 eV lower in r²SCAN+rVV10. Its own record lists doubts.", "r²SCAN+rVV10": 1.6, "PBEsol": 2.82, "rev-vdW-DF2": 2.52}, {"member": "Rh", "note": "A reacted structure lies 0.6 eV lower in r²SCAN+rVV10. Its own record lists doubts.", "r²SCAN+rVV10": 0.52, "PBEsol": 0.55, "rev-vdW-DF2": 0.62}, {"member": "Ru", "note": "In r²SCAN+rVV10 the lone adatom has sunk into the surface, while 3 of the 3 atoms of the cluster that the energies use lie over 1.5 Å higher. So its bindings against lone adatoms include the cost of bringing those up, and don't say how atoms bind when they meet on top of the surface. A reacted structure lies 1.1 eV lower in r²SCAN+rVV10. Its own record lists doubts.", "r²SCAN+rVV10": 1.08, "PBEsol": 0.8, "rev-vdW-DF2": 0.85}, {"member": "W", "note": "A reacted structure lies 0.5 eV lower in r²SCAN+rVV10. Its own record lists doubts.", "r²SCAN+rVV10": 2.64, "PBEsol": 3.28, "rev-vdW-DF2": 3.13}], "agreement": {"margin": 0.04, "all methods": {"on_each_member's_sign": {"agree": 6, "disagree": 0}, "on_each_pair's_order": {"agree": 13, "disagree": 0, "too_close_to_tell": 2}}, "PBEsol against r²SCAN+rVV10": {"on_each_member's_sign": {"agree": 6, "disagree": 0}, "on_each_pair's_order": {"agree": 13, "disagree": 0, "too_close_to_tell": 2}, "mean_difference": 0.252, "mean_absolute_difference_as_percent_of_the_mean_size": 30.1, "mean_absolute_difference_in_changes_between_members_as_percent_of_their_mean_size": 71.4}, "rev-vdW-DF2 against r²SCAN+rVV10": {"on_each_member's_sign": {"agree": 6, "disagree": 0}, "on_each_pair's_order": {"agree": 13, "disagree": 0, "too_close_to_tell": 2}, "mean_difference": 0.212, "mean_absolute_difference_as_percent_of_the_mean_size": 23.2, "mean_absolute_difference_in_changes_between_members_as_percent_of_their_mean_size": 54.2}}}, {"quantity": "energy per atom over the bulk metal, in eV", "methods_and_checks": ["Slab DFT in our DFT code, on the lowest flat and heaped clusters that a search with learned potentials and DFT found. Each semilocal method relaxed those, and any hybrid's or VASP's values are single points. A positive binding is a gain. One that breaks or much stretches a bond of the slab counts as reacted, and is used only where no other was found, or where most clusters react. A cluster is heaped if an atom sits on top of others, or stands over 1.2 Å above one and clearly further from the slab, so an upright one counts. Any other is called flat, and can be tilted, puckered or even three-dimensional. Either may be a saddle. This method missed our own marks against measurements. In r²SCAN+rVV10, dimers' binding on metals had a median error of 47% (0.09 eV; always guessing the measured median gives 34%), too strong in 6 of 14, with the right sign in 10 of 11 changes over 0.1 eV. Lone atoms' binding, nearly all on metals, had a median error of 26% (0.53 eV; always guessing the measured median gives 15%), too strong in 21 of 26, with the right sign in 48 of 62 changes over 0.1 eV. Whether the flat cluster of six is the lower gave the observed wetting in 50 of 59 pairs, and wrongly said 'wets' in 9 and 'does not wet' in 0, while guessing that metals alone are wetted gets 50. No nitride, silica or passivated face was among these. The search can miss a form's lowest cluster, and the slab, its mesh or a sheet's cell can be too small. A search of twice the effort from another seed, on 25 random pairs whose surface mostly stays intact, ended over 0.1 eV lower for 8 of 129 structures and as much higher for 1 (by at most 1.2 eV, or 11% of that one's binding against free atoms). It found 6 forms that the first hadn't, and missed 3. With a denser mesh (and a metal one layer thicker) or a wider sheet, the binding per atom of 12 clusters of four against free atoms moved by at most 0.09 eV (2%). Heaped less flat moved by at most 0.11 eV (10% of its mean size), but for one case whose new search missed the lowest heap, by 2.0 eV."], "members": [{"member": "Co", "note": "Its flat form's atoms differ in height by 1.2 Å, so that form isn't a level layer. Its own record lists doubts.", "r²SCAN+rVV10": 2.76, "PBEsol": 2.97, "rev-vdW-DF2": 2.73}, {"member": "Cu", "note": "Its flat form's atoms differ in height by 1.2 Å, so that form isn't a level layer. Its own record lists doubts.", "r²SCAN+rVV10": 1.99, "PBEsol": 1.97, "rev-vdW-DF2": 1.74}, {"member": "Ir", "note": "Its own record lists doubts.", "r²SCAN+rVV10": 3.64}, {"member": "Mo", "note": "A reacted structure lies 1.4 eV lower in r²SCAN+rVV10. Its own record lists doubts.", "r²SCAN+rVV10": 3.86, "PBEsol": 3.89, "rev-vdW-DF2": 3.73}, {"member": "Rh", "note": "A reacted structure lies 0.6 eV lower in r²SCAN+rVV10. Its own record lists doubts.", "r²SCAN+rVV10": 3.04, "PBEsol": 3.15, "rev-vdW-DF2": 3.01}, {"member": "Ru", "note": "A reacted structure lies 1.1 eV lower in r²SCAN+rVV10. Its own record lists doubts.", "r²SCAN+rVV10": 3.77, "PBEsol": 3.85, "rev-vdW-DF2": 3.88}, {"member": "W", "note": "A reacted structure lies 0.5 eV lower in r²SCAN+rVV10. Its own record lists doubts.", "r²SCAN+rVV10": 4.78, "PBEsol": 4.6, "rev-vdW-DF2": 4.37}], "agreement": {"margin": 0.04, "all methods": {"on_each_member's_sign": {"agree": 6, "disagree": 0}, "on_each_pair's_order": {"agree": 14, "disagree": 1}}, "PBEsol against r²SCAN+rVV10": {"on_each_member's_sign": {"agree": 6, "disagree": 0}, "on_each_pair's_order": {"agree": 14, "disagree": 0, "too_close_to_tell": 1}, "mean_difference": 0.0383, "mean_absolute_difference_as_percent_of_the_mean_size": 3.1, "mean_absolute_difference_in_changes_between_members_as_percent_of_their_mean_size": 13.3}, "rev-vdW-DF2 against r²SCAN+rVV10": {"on_each_member's_sign": {"agree": 6, "disagree": 0}, "on_each_pair's_order": {"agree": 14, "disagree": 1}, "mean_difference": -0.123, "mean_absolute_difference_as_percent_of_the_mean_size": 4.8, "mean_absolute_difference_in_changes_between_members_as_percent_of_their_mean_size": 18.7}}}]}